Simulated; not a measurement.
{"series": "Paramagnetic Cr on a cation's site, where that cation's formal charge and the defect's charge add to +6, with S = 1", "what_changes": "the host or the site, and with them perhaps the atom that holds the spin", "about": "These values are gathered from the members' own records, and the series may have further members that aren't given here. A pair of members is compared in the methods that have both. The methods disagree on it if two put it in opposite orders, each by more than any stated margin, and it's otherwise too close to tell if one is within that margin. Signs are counted likewise. A percentage is null where the mean size is within the margin. Agreement between methods doesn't show that they're right.", "quantities": [{"quantity": "the isotropic hyperfine coupling of ⁵³Cr, in MHz", "methods_and_checks": ["These are calculated by DFT in VASP, in HSE06, a dielectric-dependent PBE0, r²SCAN and PBEsol, all at HSE06's static structure, with no spin–orbit coupling. Even in the hybrids, a small isotropic part can be off by tens of per cent or more for that reason, as each record's tests on radicals show. Each cell has one k-point. For the same spin density a coupling goes as 1/S. Against measured couplings, HSE06's median error in size was 7% for nuclei other than transition-metal guests' own, which passed our check, and 39% for those, which missed it: d³ and d⁵ ions were too small, and the d⁷ and d⁸ ions of Co, Ni and Cu too large."], "members": [{"member": "Cr_Hf(+2) in monoclinic HfO₂", "note": "a core term was replaced from the other methods; perhaps not the lowest state", "HSE06": 15.1, "DD-PBE0": 15.0, "PBEsol": 14.1}, {"member": "Cr_Sn(+2) in rutile SnO₂", "note": "a core term was replaced from the other methods", "HSE06": 13.9, "DD-PBE0": 13.9, "PBEsol": 12.6}, {"member": "Cr_Ti(+2) in anatase TiO₂", "note": "another state is close; a core term was replaced from the other methods; perhaps not the lowest state", "HSE06": 17.0, "DD-PBE0": 16.5, "PBEsol": 15.4}]}, {"quantity": "the net spin in the space that is nearer to the guest than to any other atom, in electrons", "methods_and_checks": ["These are calculated by DFT in VASP, in HSE06, a dielectric-dependent PBE0, r²SCAN and PBEsol, all at HSE06's static structure, with no spin–orbit coupling. Even in the hybrids, a small isotropic part can be off by tens of per cent or more for that reason, as each record's tests on radicals show. Each cell has one k-point. For the same spin density a coupling goes as 1/S. Against measured couplings, HSE06's median error in size was 7% for nuclei other than transition-metal guests' own, which passed our check, and 39% for those, which missed it: d³ and d⁵ ions were too small, and the d⁷ and d⁸ ions of Co, Ni and Cu too large."], "members": [{"member": "Cr_Hf(+2) in monoclinic HfO₂", "note": "a core term was replaced from the other methods; perhaps not the lowest state", "HSE06": 1.173, "DD-PBE0": 1.149, "r²SCAN": 1.121, "PBEsol": 1.024}, {"member": "Cr_Sn(+2) in rutile SnO₂", "note": "a core term was replaced from the other methods", "HSE06": 1.19, "DD-PBE0": 1.179, "r²SCAN": 1.14, "PBEsol": 1.015}, {"member": "Cr_Ti(+2) in anatase TiO₂", "note": "another state is close; a core term was replaced from the other methods; perhaps not the lowest state", "HSE06": 1.092, "DD-PBE0": 1.04, "r²SCAN": 1.039, "PBEsol": 0.949}], "agreement": {"margin": 0.02, "all methods": {"on_each_member's_sign": {"agree": 3, "disagree": 0}, "on_each_pair's_order": {"agree": 2, "disagree": 0, "too_close_to_tell": 1}}, "DD-PBE0 against HSE06": {"on_each_member's_sign": {"agree": 3, "disagree": 0}, "on_each_pair's_order": {"agree": 2, "disagree": 0, "too_close_to_tell": 1}, "mean_difference": -0.029, "mean_absolute_difference_as_percent_of_the_mean_size": 2.5, "mean_absolute_difference_in_changes_between_members_as_percent_of_their_mean_size": 41.8}, "r²SCAN against HSE06": {"on_each_member's_sign": {"agree": 3, "disagree": 0}, "on_each_pair's_order": {"agree": 2, "disagree": 0, "too_close_to_tell": 1}, "mean_difference": -0.0517, "mean_absolute_difference_as_percent_of_the_mean_size": 4.5, "mean_absolute_difference_in_changes_between_members_as_percent_of_their_mean_size": 3.1}, "PBEsol against HSE06": {"on_each_member's_sign": {"agree": 3, "disagree": 0}, "on_each_pair's_order": {"agree": 2, "disagree": 0, "too_close_to_tell": 1}, "mean_difference": -0.156, "mean_absolute_difference_as_percent_of_the_mean_size": 13.5, "mean_absolute_difference_in_changes_between_members_as_percent_of_their_mean_size": 32.7}}}]}